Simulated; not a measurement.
{"formula": "Gd5As2O10Cl", "space_group": "C2/m", "property": "effective masses", "method": {"name": "r²SCAN without spin–orbit coupling or phonons, as the bare bands' conductivity masses, averaged over each edge's carriers at 300 K", "program": "The DFT code and BoltzTraP2 26.3.1", "known_error": "We have no test on magnets or on bands as narrow as its holes', whose masses depend strongly on the functional, and whose real carriers often hop as small polarons."}, "notes": ["A carrier's mass is the harmonic mean over directions.", "The distance to the next band is the least at one k-point, among the states within 0.1 eV of the edge.", "Spin–orbit coupling on its heavy atoms can change the masses markedly.", "The moments are held in their order, which a real crystal may have lost at 300 K. Another order, even of nearly the same energy, can halve or double a heavy mass.", "The remaining notes are on the crystal's structure and ground state.", "The gap in r²SCAN is typically 20 to 30% too narrow, by our tests.", "r²SCAN can choose the wrong magnetic order, or give one to a crystal that really has none."], "caution": "Some of these results are doubtful; see the notes after them.", "structure": {"cell": {"a": 12.155, "b": 5.581, "c": 8.83, "beta": 115.82}, "sites": [["Gd", "2a", 0, 0, 0], ["Gd", "4i", 0.2551, 0, 0.8749], ["Gd", "4i", 0.4991, 0, 0.2916], ["As", "4i", 0.2147, 0, 0.3935], ["O", "4i", 0.3624, 0, 0.4032], ["O", "8j", 0.1202, 0.2532, 0.9135], ["O", "8j", 0.1413, 0.2363, 0.2443], ["Cl", "2c", 0, 0, 0.5]], "relaxed_in": "r²SCAN", "starting_structure": "a guess, made by putting other elements into another crystal's structure, and relaxing or resizing it with learned potentials"}, "values": {"electron_mass_mₑ": 2.4, "electron_masses_by_direction_mₑ": {"along b": 1.6, "at 16° from the normal to the ab plane": 1.9, "at 16° from a": 7.7}, "electron_density_of_states_mass_mₑ": 2.1, "effective_density_of_conduction_states_at_300_K_per_cm3": 7.8e+19, "distance_to_the_next_conduction_band_of_its_spin_eV": 0.04, "hole_mass_mₑ": 6.0, "hole_masses_by_direction_mₑ": {"at 13° from [10−1]": 3.9, "at 7° from [101]": 6.6, "along b": 11}, "hole_density_of_states_mass_mₑ": 9.8, "effective_density_of_valence_states_at_300_K_per_cm3": 7.7e+20, "distance_to_the_next_valence_band_of_its_spin_eV": 0.0}, "ground_state": {"method": "r²SCAN", "program": "dft", "energy_above_hull_meV_per_atom": 0, "magnetic_order": "antiferromagnetic"}, "notes_on_the_results": {"notes": ["HSE06 puts a band edge in another valley, so the masses may differ from these.", "The magnetic cell is twice as large as the crystal's primitive cell. That folds the bands, so the next band can be the same one, brought from another wavevector."]}, "run_times": {"this_property": ["r²SCAN single point with band energies, 10 runs (36 atoms, 98 k-points, spin-polarised): from 43 s (bands at 1 k-point) to 4.8 min (bands at 160 k-points) on 16 vCPUs (Intel Xeon), summing to 30 min.", "BoltzTraP2, band interpolation and Boltzmann transport (36 atoms, 20 bands, 519 irreducible k-points): 13 s on 4 vCPUs (Intel Xeon).", "Together these used 8.1 vCPU-hours."]}}